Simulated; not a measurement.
{"title": "N dissolved in V, between its sites and at its vacancies", "series": ["Light impurities in V, at vacancies", "Light impurities in V, between the sites", "N in elemental metals, at vacancies", "N in elemental metals, between the sites"], "method": "Plane-wave PAW DFT in VASP 6.6.1, in a neutral periodic cell of the ideal crystal, of fixed size, with no spin–orbit coupling. The supercells have no spin, though PBEsol tested the guest's main structures for a moment. The learned potentials PET-OMat-S 1.0 and PET-MAD-S 1.6 proposed structures and shaped the optimiser's steps, and give none of the values. r²SCAN relaxed them with quicker settings: a coarse 2×2×2 k-mesh, a smearing of 0.2 eV, a cutoff of 400 eV, and softer PAW datasets, some with fewer semicore shells. Those also gave the guest's force constants, by central differences with the host held still. Its final energies are single points at 500 eV, with the recommended or harder datasets, on a 5×5×5 mesh in the coarse mesh's density (Harris's energy), extrapolated from a smearing of 0.1 eV to none. For those each structure was given any symmetry that it had within 0.1 Å, and stretched to those datasets' lattice, which was relaxed at 800 eV. r²SCAN+rVV10, PBEsol and RPBE gave single points at those structures on the coarse mesh, stretched to each one's own lattice (for r²SCAN+rVV10 only to first order, by the pressure), and take r²SCAN's correction for the mesh and its force constants. Each relaxed its own gases and elements.", "search": "Each potential relaxed the guest from starts all over the crystal and within 2.8 Å of each vacancy, and shook the lowest forms. r²SCAN screened the unlike low ones by single points, and relaxed the likeliest. A lower form can be missed, and the guest meets no other defect or guest. Twenty random cases were searched again, harder and from another seed but with the same potentials. They gave no lower interstitial, and one trap that was 0.04 eV lower. ", "definitions": "A solution energy is that of putting one guest atom in the crystal, in the lowest form found, and is positive where that costs energy. It's static unless it has the zero-point energies, of the guest and the gas alone. At a vacancy the guest may take the empty site or lie beside it, and the removed atom joins the host. A binding energy is that gained when an interstitial guest meets a vacancy that is already there. A solubility is the guests per host atom in equilibrium with 1 bar of each named gas, for an ideal gas and guests that don't meet. Above about −2 it only says how far the guest's activity must fall for the solution to be dilute, and any compound that the guest forms with the host would cap it. Values at a temperature count the guest's own harmonic vibrations and its equivalent places, but not the host's vibrations, expansion, melting or changes of phase, which can be worth a decade or two. A relaxation volume is the defect's swelling of the crystal at a fixed shape: the rise in the cell's pressure times its volume, over the bulk modulus for an even scaling of the perfect crystal. A free crystal's can differ much where the crystal is anisotropic or its atoms shift under pressure, and a small one even in sign. The strain energy is roughly what the even swelling would release, and hasn't been taken off.", "known_errors": "The main method was set against measurements of B, C, N or O in metals, few of which are the metals of chips: 4 heats of solution were off by 35% on average (0.32 eV, at worst 0.76, and 1 too high), and their changes between hosts by 29%, with the right sign in 3 of the 3 large ones; 3 heats of solution under −2 eV were off by 3% on average (0.18 eV, at worst 0.25, and 2 too high), and their changes between hosts by 15%, with the right sign in 2 of the 2 large ones; 3 solubilities were off by 1.6 decades on average (at worst 1.6, and 1 too high). That missed our marks for the heats of solution. Any other quantity here is unchecked. In tests, a still finer mesh moved solution and binding energies by up to 0.07 eV (6%) in eight cases, harder datasets at 600 eV by up to 0.04 eV (1%) in six, and a self-consistent density moved five solution energies by up to 0.03 eV (1%). Seventeen metals' vacancies were within 3% of a second program's. The fine mesh's own correction can be 0.6 eV (20 to 60%), so the other methods, which borrow it, aren't wholly independent. The cell's size wasn't tested. Relaxation volumes come from the coarse mesh, and were up to 12% off for five interstitials, and probably about 20% for copper's vacancy, though one doubtful test gave 50%.", "doubts": ["In tests with spin in another program, r²SCAN gave this crystal moments, alone or around a vacancy, which are probably an error of that functional. These runs leave them out."], "host": {"name": "V", "structure": "body-centred cubic", "space_group": "Im-3m (229)", "r²SCAN lattice constants, Å": [2.986, 2.986, 2.986], "r²SCAN bulk modulus, under a uniform stretch with no relaxation, GPa": 194, "supercell": "108 sites, about 13 Å or more from their images"}, "forms": {"as an interstitial": {"solution energy, eV": {"from N₂ gas": {"static": {"r²SCAN": -3.27, "r²SCAN+rVV10": -3.41, "PBEsol": -3.24, "RPBE": -2.46}, "with zero-point energies": {"r²SCAN": -3.24, "r²SCAN+rVV10": -3.38, "PBEsol": -3.2, "RPBE": -2.42}}, "from NH₃, leaving H₂": {"static": {"r²SCAN": -2.28, "r²SCAN+rVV10": -2.41, "PBEsol": -2.01, "RPBE": -1.64}, "with zero-point energies": {"r²SCAN": -2.69, "r²SCAN+rVV10": -2.82, "PBEsol": -2.41, "RPBE": -2.03}}}, "agreement": "r²SCAN, r²SCAN+rVV10, PBEsol and RPBE put the static solution energy from N₂ gas from -3.41 to -2.46 eV, a spread of 29% of r²SCAN's value.", "log₁₀ of the solubility in this form": {"under N₂": {"100 °C": {"r²SCAN": 40.0, "r²SCAN+rVV10": 41.8, "PBEsol": 39.4, "RPBE": 28.9}, "400 °C": {"r²SCAN": 20.3, "r²SCAN+rVV10": 21.3, "PBEsol": 20.0, "RPBE": 14.2}, "800 °C": {"r²SCAN": 11.3, "r²SCAN+rVV10": 11.9, "PBEsol": 11.1, "RPBE": 7.4}}, "under NH₃ and H₂": {"100 °C": {"r²SCAN": 36.7, "r²SCAN+rVV10": 38.5, "PBEsol": 32.9, "RPBE": 27.8}, "400 °C": {"r²SCAN": 21.1, "r²SCAN+rVV10": 22.0, "PBEsol": 18.9, "RPBE": 16.1}, "800 °C": {"r²SCAN": 14.0, "r²SCAN+rVV10": 14.6, "PBEsol": 12.7, "RPBE": 10.9}}}, "r²SCAN's lowest form": {"form": "The guest lies 1.49 Å from the nearest site, which is one of V.", "guest's nearest atoms' distances, Å": {"V": [1.9, 1.9, 2.02, 2.02, 2.02, 2.02]}, "guest's Bader charge, e": -1.73, "guest's Bader volume, Å³": 9.2, "quanta of the guest's vibrations, meV": [65, 65, 91], "relaxation volume, Å³": 6.0, "strain energy of the fixed cell, eV": 0.02, "atoms around the guest (x y z from it, Å)": "V -1.90 0.00 0.00; V 1.90 0.00 0.00; V 0.00 -1.43 -1.43; V 0.00 1.43 -1.43; V 0.00 -1.43 1.43; V 0.00 1.43 1.43; V 1.52 0.00 -2.98; V 1.52 -2.98 0.00; V -1.52 2.98 0.00; V -1.52 0.00 2.98; V 1.52 2.98 0.00; V 1.52 0.00 2.98; V -1.52 0.00 -2.98; V -1.52 -2.98 0.00"}}, "at a vacancy": {"lone vacancy's formation energy, eV": {"r²SCAN": 2.6, "r²SCAN+rVV10": 2.69, "PBEsol": 2.57, "RPBE": 2.38}, "solution energy, with the making of the vacancy, eV": {"from N₂ gas": {"static": {"r²SCAN": -0.52, "r²SCAN+rVV10": -0.57, "PBEsol": -0.58, "RPBE": -0.03}, "with zero-point energies": {"r²SCAN": -0.5, "r²SCAN+rVV10": -0.55, "PBEsol": -0.55, "RPBE": 0.0}}, "from NH₃, leaving H₂": {"static": {"r²SCAN": 0.47, "r²SCAN+rVV10": 0.43, "PBEsol": 0.65, "RPBE": 0.79}, "with zero-point energies": {"r²SCAN": 0.05, "r²SCAN+rVV10": 0.01, "PBEsol": 0.24, "RPBE": 0.39}}}, "binding energy, eV": {"static": {"r²SCAN": -0.15, "r²SCAN+rVV10": -0.14, "PBEsol": -0.08, "RPBE": -0.05}, "with zero-point energies": {"r²SCAN": -0.14, "r²SCAN+rVV10": -0.14, "PBEsol": -0.07, "RPBE": -0.04}}, "agreement": "r²SCAN, r²SCAN+rVV10, PBEsol and RPBE put the static binding energy from -0.15 to -0.05 eV, a spread of 67% of r²SCAN's value.", "note": "The guest is hardly bound, or repelled, at the places tried near that vacancy, and one further off may bind it more.", "log₁₀ of the solubility in this form, with vacancies in equilibrium": {"under N₂": {"100 °C": {"r²SCAN": 3.3, "r²SCAN+rVV10": 3.9, "PBEsol": 4.0, "RPBE": -3.5}, "400 °C": {"r²SCAN": 0.1, "r²SCAN+rVV10": 0.5, "PBEsol": 0.5, "RPBE": -3.6}, "800 °C": {"r²SCAN": -1.3, "r²SCAN+rVV10": -1.0, "PBEsol": -1.0, "RPBE": -3.6}}, "under NH₃ and H₂": {"100 °C": {"r²SCAN": 0.0, "r²SCAN+rVV10": 0.6, "PBEsol": -2.5, "RPBE": -4.6}, "400 °C": {"r²SCAN": 0.9, "r²SCAN+rVV10": 1.2, "PBEsol": -0.5, "RPBE": -1.7}, "800 °C": {"r²SCAN": 1.5, "r²SCAN+rVV10": 1.7, "PBEsol": 0.6, "RPBE": -0.1}}}, "in r²SCAN": {"form": "The guest lies 1.47 Å from the nearest site, which is one of V. Site with no atom of its own within 0.7 Å: V (1.5 Å from the guest).", "guest's nearest atoms' distances, Å": {"V": [1.94, 1.94, 1.94, 1.94, 1.97]}, "guest's Bader charge, e": -1.59, "guest's Bader volume, Å³": 10.4, "quanta of the guest's vibrations, meV": [58, 73, 73], "relaxation volume, Å³": -0.8, "strain energy of the fixed cell, eV": 0.0, "atoms around the guest (x y z from it, Å)": "V 1.37 0.00 1.37; V -1.37 0.00 -1.37; V 1.37 0.00 -1.37; V -1.37 0.00 1.37; V 0.00 -1.97 0.00; V 2.98 -1.54 0.00; V 0.00 -1.54 2.98; V 0.00 -1.54 -2.98; V -2.98 -1.54 0.00; V 3.05 1.46 0.00; V 0.00 1.46 3.05; V 0.00 1.46 -3.05; V -3.05 1.46 0.00"}}}, "run_times": ["a perfect crystal, relaxed in r²SCAN in VASP, 3 runs (1 atoms): 53 to 103 s each on 32 vCPUs (AMD EPYC, Intel Xeon).", "a perfect crystal, relaxed in PBEsol in VASP, 2 runs (1 atoms): 34 to 40 s each on 32 vCPUs (AMD EPYC, Intel Xeon).", "a perfect crystal, relaxed in RPBE in VASP, 2 runs (1 atoms): 36 to 37 s each on 32 vCPUs (Intel Xeon).", "a perfect crystal, relaxed in r²SCAN+rVV10 in VASP, 2 runs (1 atoms): 78 to 111 s each on 32 vCPUs (AMD EPYC).", "a reference gas, relaxed in r²SCAN in VASP, with its vibrations, 3 runs (2 to 4 atoms): 197 to 542 s each on 16 vCPUs (AMD EPYC).", "a reference gas, relaxed in PBEsol in VASP, with its vibrations, 3 runs (2 to 4 atoms): 131 to 211 s each on 16 vCPUs (AMD EPYC).", "a reference gas, relaxed in RPBE in VASP, with its vibrations, 3 runs (2 to 4 atoms): 90 to 210 s each on 16 vCPUs (AMD EPYC).", "a reference gas, relaxed in r²SCAN+rVV10 in VASP, with its vibrations, 3 runs (2 to 4 atoms): 550 to 1,448 s each on 16 vCPUs (AMD EPYC).", "single points in r²SCAN and r²SCAN+rVV10 in VASP, with Bader charges by critic2, and r²SCAN's levels on the fine mesh, 5 runs (107 to 109 atoms): 4,660 to 8,849 s each on 32 vCPUs (AMD EPYC, Intel Xeon).", "a PBEsol single point in VASP, on the coarse mesh, 5 runs (107 to 109 atoms): 1,170 to 2,545 s each on 16 vCPUs (AMD EPYC).", "a RPBE single point in VASP, on the coarse mesh, 5 runs (107 to 109 atoms): 1,158 to 2,224 s each on 16 vCPUs (AMD EPYC, Intel Xeon).", "a search for forms and paths with the learned potential PET-OMat-S 1.0, which only proposes structures (109 atoms): 374 s on 8 vCPUs (AMD EPYC).", "a search for forms and paths with the learned potential PET-MAD-S 1.6, which only proposes structures (109 atoms): 597 s on 8 vCPUs (AMD EPYC).", "the choice of the next runs, with any further paths from the learned potential PET-OMat-S 1.0, 3 runs: 2 s each on 4 vCPUs (AMD EPYC).", "a r²SCAN single point in VASP, to screen a proposed structure, 6 runs (108 to 109 atoms): 1,745 to 2,359 s each on 16 vCPUs (AMD EPYC, Intel Xeon).", "a r²SCAN relaxation in VASP, with the guest's force constants, 2 runs (108 to 109 atoms): 2,818 to 5,133 s each on 32 vCPUs (AMD EPYC, Intel Xeon).", "a r²SCAN search for a saddle in VASP, with the guest's force constants and a descent to its ends (109 atoms): 8,004 s on 32 vCPUs (AMD EPYC).", "PBEsol single points in VASP, with and without spin, 3 runs (108 to 109 atoms): 3,107 to 4,426 s each on 16 vCPUs (AMD EPYC).", "a search for single sites' forms with the learned potential PET-MAD-S 1.6, which only proposes structures (107 atoms): 223 s on 4 vCPUs (AMD EPYC).", "a search for single sites' forms with the learned potential PET-OMat-S 1.0, which only proposes structures (107 atoms): 141 s on 4 vCPUs (AMD EPYC).", "a r²SCAN relaxation in VASP (107 atoms): 2,566 s on 32 vCPUs (AMD EPYC).", "a search for the guest's forms at a vacancy with the learned potential PET-OMat-S 1.0, which only proposes structures (108 atoms): 164 s on 8 vCPUs (AMD EPYC).", "a search for the guest's forms at a vacancy with the learned potential PET-MAD-S 1.6, which only proposes structures (108 atoms): 129 s on 8 vCPUs (Intel Xeon)."]}